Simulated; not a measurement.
{"material": "F-43m BN(110) on P3₁21 GeO₂(10-11)", "family": "junctions of semiconductors and insulators", "design": {"substrate": "GeO2 P3_121", "film": "BN F-43m", "fit": 1}, "method": "One abrupt interface between two stoichiometric slabs in vacuum, at 0 K, with the film strained to the substrate. Indices are on the axes of each space group's standard setting. Each crystal was relaxed beforehand in r²SCAN+rVV10 in VASP. The learned potential PET-MAD ranked its faces and endings, and with D3 chose the arrangement, and but for magnetic metals and some other magnets set the film's thinning and inner displacements and each slab's far face, which DFT holds as they are. r²SCAN+rVV10 in our DFT code (PAW, 480 eV, dipole correction) relaxed up to 6 Å on each side of the interface, and the same atoms of each slab alone, for up to three pairs of endings. The values are those of the pair with the highest work of separation less the cost of its two cuts, which is the potential's less what the bare slabs gain in DFT. That pair's bare substrate is then looked up in a table, made once beforehand, of the slabs that this library's calculations relaxed for the same cut of that face. The lowest in the same cell and on the same k-mesh is taken, unless one on another mesh, or in a smaller cell that tiles this one, is clearly lower. Any with more paired anions is passed over. The table's slab is run as it stands, in this cell and on this k-mesh, and here it's 0.78 J/m² lower than the search's own. So the work of separation, the substrate's bare levels and the dipole are that slab's. The bare film is the search's own, and may not be its lowest. The field that carries the joined cell's band edges to the interface is still fitted with the search's own slab. Band edges are those of the unstrained bulk crystals in HSE06, plus any spin–orbit shift, lined up by the atoms' potentials in each slab's middle, and followed to the interface along any field there. The spin–orbit shifts of GeO₂ are from r²SCAN in VASP.", "check_against_measurements": {"summary": "The valence offsets were compared with published measurements on 103 pairs, whatever face was measured, and the conduction offsets on 40, many of them derived from measured gaps. They were 0.91 and 0.93 eV off (root mean square). Half of the valence offsets were within 0.38 eV, but 19 missed by over 1 eV, and the worst by 3.9 eV. Sorted afterwards, those with a face that is said to be made neutral by a partly filled plane, or with a warning of a field, did no better than predicting no change, and those with a gap of over 6 eV were about 1.2 eV off. The work and the dipole are unchecked. About a fifth of the library was added after this comparison: most of its magnets, ordered alloys and semimetals, every crystal of over 24 atoms, and those with Pr, Nd or a noble gas.", "properties": {"valence offset": {"bar": "missed, with a mean error in a change of 0.92 eV, against a bar of 0.35 and 1.76 for predicting no change", "least_change_taken_as_resolved": "0.95 eV"}, "conduction offset": {"bar": "missed, with a mean error in a change of 0.70 eV, against a bar of 0.35 and 1.42 for predicting no change", "least_change_taken_as_resolved": "0.95 eV"}}}, "known_limit": "Our DFT code often warns that a k-mesh, which is shifted off Γ, lacks the crystal's symmetry. For 107 bulk crystals with that warning, the HSE06 gaps were within 0.1 eV of VASP's. Its effect on the slabs is untested.", "warnings": ["Nothing tests how far the two crystals would react in time, or whether this interface could be grown. Other faces, endings or oxygen contents can give very different values."], "caution": "Some of these results are doubtful; see the notes after them.", "substrate": {"formula": "GeO2", "space_group": "P3_121", "lattice_lengths_A": [4.927, 4.927, 5.651], "face": "(10-11)", "cells_in_the_ending": 1, "outer_planes_before_relaxing": "O, GeO at 0.9 Å, GeO₂ at 1.3 Å, GeO at 1.8 Å", "on_the_relaxed_bare_face": "each element's outermost atom lies at a depth of 0.0 Å for O and 1.1 Å for Ge", "hse06_gap_eV": 5.43, "r2scan_rvv10_gap_without_spin_orbit_coupling_eV": 4.14, "spin_orbit_coupling_included": true, "bare_ionisation_energy_eV": 9.53, "bare_electron_affinity_eV": 4.1}, "film": {"formula": "BN", "space_group": "F-43m", "lattice_lengths_A": [3.611, 3.611, 3.611], "face": "(110)", "cells_in_the_ending": 1, "outer_planes_before_relaxing": "BN, BN at 1.3 Å, BN at 2.6 Å", "on_the_relaxed_bare_face": "each element's outermost atom lies at a depth of 0.0 Å for N and 0.2 Å for B", "note": "The lattice lengths are the unstrained crystal's, and the bare levels the strained film's.", "hse06_gap_eV": 5.79, "r2scan_rvv10_gap_without_spin_orbit_coupling_eV": 4.96, "spin_orbit_coupling_included": false, "bare_ionisation_energy_eV": 7.89, "bare_electron_affinity_eV": 2.09}, "fit": "4 cells of BN(110) on 1 of GeO₂(10-11), with [1-10] along [1-210], in 34.9 Å² and 142 atoms; the film is strained by −1.9% and −3.5% in the plane and +0.4% along its normal", "values": {"valence_offset_eV": 1.54, "conduction_offset_eV": 1.9, "work_of_separation_J_per_m2": 1.01, "shortest_distance_across_A": 1.43, "interface_dipole_eV": -0.1, "alignment": "staggered (type II), with the lower conduction edge in GeO₂ and the higher valence edge in BN"}, "standard_errors": {}, "definitions": {"valence_offset_eV": "The film's valence edge less the substrate's.", "conduction_offset_eV": "The film's conduction edge less the substrate's.", "work_of_separation_J_per_m2": "The energy to part the interface into two relaxed slabs, with the film still strained.", "shortest_distance_across_A": "The shortest distance between an atom of the substrate and one of the film.", "interface_dipole_eV": "How far joining raises the film's levels against the substrate's, from where a common vacuum level puts them."}, "search": ["the learned potential PET-MAD, with D3's dispersion, relaxed 32 placings, and has a work of separation of 1.84 J/m² for this one, against its own bare slabs", "GeO₂ ends, before relaxing and in one cell of its face, in O, GeO at 0.9 Å, GeO₂ at 1.3 Å, GeO at 1.8 Å", "BN ends, before relaxing and in one cell of its face, in BN, BN at 1.3 Å, BN at 2.6 Å"], "other_endings": [], "bonding": "shortest distance across 1.43 Å (B–O, the film's atom first); contacts within 1.17 times their covalent radii and 0.7 Å of both atoms' shortest: B–O 2.9 per nm² at 1.43 Å, N–Ge 2.9 per nm² at 1.98 Å", "structure": {"cell_A": [[4.927, 0.0, 0.0], [-2.464, 7.081, 0.0], [0.0, 0.0, 48.0]], "symbols": "O O Ge O Ge O Ge O O O O Ge O Ge O Ge O O O O Ge O Ge O Ge O O O O Ge O Ge O Ge O O O O Ge O Ge O Ge O O O O Ge O Ge O Ge O O B N B N B N B N B N B N B N B N B N B N B N B N B N B N B N B N B N B N B N B N B N B N B N B N B N B N B N B N B N B N B N B N B N B N B N B N B N B N B N B N B N B N B N B N", "substrate_atoms": 54, "positions_from_the_learned_potential_A": [[1.52, 1.93, 7.11], [-0.45, 4.03, 7.81], [1.49, 7.06, 9.2], [2.32, 5.78, 8.4], [0.6, 2.66, 8.26], [-0.18, 6.81, 8.95], [-1.0, 5.26, 8.85], [-0.54, 1.62, 9.26], [1.4, 3.35, 9.74], [-1.03, 4.8, 10.56], [1.8, 6.72, 11.16], [1.16, 2.75, 11.33], [2.0, 1.22, 11.63], [2.81, 5.28, 11.8], [-0.42, 2.46, 12.02], [3.62, 1.0, 12.22], [1.73, 4.05, 12.37], [-1.17, 5.78, 13.15], [3.76, 0.46, 13.87], [1.73, 2.19, 14.65], [-1.36, 5.3, 14.83], [-0.56, 3.77, 15.12], [2.73, 0.87, 15.21], [1.91, 5.05, 15.31], [1.1, 3.52, 15.6], [-0.74, 6.62, 15.77], [3.76, 1.27, 16.56], [1.3, 3.04, 17.27], [-0.74, 4.77, 18.06], [3.56, 0.79, 18.23], [1.91, 6.34, 18.52], [0.26, 3.44, 18.62], [1.91, 0.54, 18.71], [-1.36, 6.09, 19.0], [4.19, 2.12, 19.18], [1.3, 3.85, 19.96], [-1.17, 5.61, 20.68], [4.16, 0.24, 21.49], [1.1, 3.35, 21.63], [1.9, 1.84, 22.04], [2.7, 5.99, 22.01], [-0.58, 3.12, 22.01], [3.59, 1.6, 22.41], [1.71, 4.67, 22.59], [-1.21, 6.36, 23.37], [3.98, 1.26, 24.07], [2.02, 2.96, 25.25], [-1.2, 6.01, 25.07], [-0.29, 4.54, 25.37], [3.12, 1.62, 25.54], [2.2, 5.73, 25.95], [1.25, 4.24, 26.1], [2.05, 0.28, 25.78], [-0.56, 2.03, 26.68], [-0.47, 6.5, 40.66], [0.76, 0.09, 40.89], [0.76, 1.01, 39.63], [1.99, 1.88, 39.61], [2.0, 2.78, 38.29], [0.76, 0.13, 38.31], [0.76, 1.0, 37.03], [1.99, 1.9, 37.03], [-0.47, 6.32, 35.75], [0.76, 0.13, 35.75], [0.76, 1.0, 34.46], [1.99, 1.9, 34.46], [2.0, 2.78, 33.18], [0.76, 0.13, 33.18], [0.76, 1.0, 31.9], [1.99, 1.9, 31.9], [2.0, 2.78, 30.65], [0.76, 0.13, 30.63], [0.75, 1.02, 29.32], [1.99, 1.89, 29.34], [2.02, 2.95, 28.31], [0.77, 0.09, 28.12], [-0.47, 2.96, 40.66], [3.23, 3.63, 40.89], [3.23, 4.55, 39.63], [-0.47, 5.42, 39.61], [-0.47, 6.32, 38.29], [3.23, 3.67, 38.31], [3.23, 4.55, 37.03], [-0.47, 5.44, 37.03], [-0.47, 2.78, 35.75], [3.23, 3.67, 35.75], [3.23, 4.55, 34.46], [-0.47, 5.44, 34.46], [-0.47, 6.32, 33.18], [3.23, 3.67, 33.18], [3.23, 4.55, 31.9], [-0.47, 5.44, 31.9], [-0.47, 6.32, 30.65], [3.23, 3.67, 30.63], [3.23, 4.53, 29.31], [-0.47, 5.4, 29.32], [-0.47, 6.51, 28.32], [3.2, 3.65, 28.06], [1.99, 6.5, 40.66], [3.23, 0.09, 40.89], [3.23, 1.01, 39.63], [-0.47, 1.88, 39.61], [-0.47, 2.78, 38.29], [3.23, 0.13, 38.31], [3.23, 1.0, 37.03], [-0.47, 1.9, 37.03], [2.0, 6.32, 35.75], [3.23, 0.13, 35.75], [3.23, 1.0, 34.46], [-0.47, 1.9, 34.46], [-0.47, 2.78, 33.18], [3.23, 0.13, 33.18], [3.23, 1.0, 31.9], [-0.47, 1.9, 31.9], [-0.47, 2.77, 30.6], [3.23, 0.13, 30.63], [3.24, 1.02, 29.32], [-0.47, 1.9, 29.31], [-0.54, 2.78, 27.89], [3.23, 0.08, 28.11], [1.99, 2.96, 40.66], [0.76, 3.63, 40.89], [0.76, 4.55, 39.63], [1.99, 5.42, 39.61], [2.0, 6.32, 38.29], [0.76, 3.67, 38.31], [0.76, 4.55, 37.03], [1.99, 5.44, 37.03], [2.0, 2.78, 35.75], [0.76, 3.67, 35.75], [0.76, 4.55, 34.46], [1.99, 5.44, 34.46], [2.0, 6.32, 33.18], [0.76, 3.67, 33.18], [0.76, 4.55, 31.9], [1.99, 5.44, 31.9], [2.0, 6.32, 30.64], [0.76, 3.67, 30.6], [0.76, 4.55, 29.31], [1.99, 5.41, 29.32], [2.01, 6.5, 28.28], [0.78, 3.63, 27.94]], "relaxed_positions_A": [[1.52, 1.93, 7.11], [-0.45, 4.03, 7.81], [1.49, 7.06, 9.2], [2.32, 5.78, 8.4], [0.6, 2.66, 8.26], [-0.18, 6.81, 8.95], [-1.0, 5.26, 8.85], [-0.54, 1.62, 9.26], [1.4, 3.35, 9.74], [-1.03, 4.8, 10.56], [1.8, 6.72, 11.16], [1.16, 2.75, 11.33], [2.0, 1.22, 11.63], [2.81, 5.28, 11.8], [-0.42, 2.46, 12.02], [3.62, 1.0, 12.22], [1.73, 4.05, 12.37], [-1.17, 5.78, 13.15], [3.76, 0.46, 13.87], [1.73, 2.19, 14.65], [-1.36, 5.3, 14.83], [-0.56, 3.77, 15.12], [2.73, 0.87, 15.21], [1.91, 5.05, 15.31], [1.1, 3.52, 15.6], [-0.74, 6.62, 15.77], [3.76, 1.27, 16.56], [1.3, 3.04, 17.27], [-0.74, 4.77, 18.06], [3.56, 0.79, 18.23], [1.91, 6.34, 18.52], [0.26, 3.44, 18.62], [1.91, 0.54, 18.71], [-1.36, 6.09, 19.0], [4.19, 2.12, 19.18], [1.3, 3.85, 19.96], [-1.17, 5.61, 20.68], [4.16, 0.24, 21.48], [1.1, 3.36, 21.63], [1.9, 1.85, 22.02], [2.71, 5.99, 22.01], [-0.58, 3.12, 22.01], [3.59, 1.6, 22.4], [1.71, 4.68, 22.59], [-1.18, 6.35, 23.36], [3.98, 1.24, 24.06], [2.03, 2.98, 25.23], [-1.19, 6.02, 25.06], [-0.28, 4.56, 25.37], [3.12, 1.63, 25.53], [2.18, 5.75, 25.89], [1.26, 4.25, 26.11], [2.01, 0.31, 25.77], [-0.55, 2.03, 26.67], [-0.47, 6.5, 40.67], [0.76, 0.09, 40.91], [0.76, 1.0, 39.64], [1.99, 1.88, 39.62], [2.0, 2.77, 38.3], [0.76, 0.12, 38.32], [0.76, 1.0, 37.04], [1.99, 1.89, 37.04], [-0.47, 6.31, 35.76], [0.76, 0.12, 35.76], [0.76, 1.0, 34.48], [1.99, 1.89, 34.48], [2.0, 2.77, 33.2], [0.76, 0.12, 33.2], [0.76, 1.0, 31.91], [1.99, 1.89, 31.91], [2.0, 2.78, 30.65], [0.76, 0.13, 30.64], [0.75, 1.03, 29.31], [1.99, 1.9, 29.34], [2.02, 2.94, 28.3], [0.77, 0.09, 28.12], [-0.47, 2.96, 40.67], [3.23, 3.63, 40.91], [3.23, 4.54, 39.64], [-0.47, 5.42, 39.62], [-0.47, 6.31, 38.3], [3.23, 3.66, 38.32], [3.23, 4.54, 37.04], [-0.47, 5.43, 37.04], [-0.47, 2.77, 35.76], [3.23, 3.66, 35.76], [3.23, 4.54, 34.48], [-0.47, 5.43, 34.48], [-0.47, 6.31, 33.2], [3.23, 3.66, 33.2], [3.23, 4.54, 31.91], [-0.47, 5.43, 31.91], [-0.47, 6.32, 30.66], [3.23, 3.66, 30.64], [3.22, 4.53, 29.31], [-0.47, 5.39, 29.33], [-0.47, 6.49, 28.33], [3.2, 3.66, 28.04], [1.99, 6.5, 40.67], [3.23, 0.09, 40.91], [3.23, 1.0, 39.64], [-0.47, 1.88, 39.62], [-0.47, 2.77, 38.3], [3.23, 0.12, 38.32], [3.23, 1.0, 37.04], [-0.47, 1.89, 37.04], [2.0, 6.31, 35.76], [3.23, 0.12, 35.76], [3.23, 1.0, 34.48], [-0.47, 1.89, 34.48], [-0.47, 2.77, 33.2], [3.23, 0.12, 33.2], [3.23, 1.0, 31.91], [-0.47, 1.89, 31.91], [-0.48, 2.77, 30.6], [3.23, 0.13, 30.64], [3.24, 1.02, 29.31], [-0.47, 1.9, 29.3], [-0.54, 2.78, 27.89], [3.23, 0.07, 28.11], [1.99, 2.96, 40.67], [0.76, 3.63, 40.91], [0.76, 4.54, 39.64], [1.99, 5.42, 39.62], [2.0, 6.31, 38.3], [0.76, 3.66, 38.32], [0.76, 4.54, 37.04], [1.99, 5.43, 37.04], [2.0, 2.77, 35.76], [0.76, 3.66, 35.76], [0.76, 4.54, 34.48], [1.99, 5.43, 34.48], [2.0, 6.31, 33.2], [0.76, 3.66, 33.2], [0.76, 4.54, 31.91], [1.99, 5.43, 31.91], [2.0, 6.32, 30.65], [0.76, 3.66, 30.61], [0.76, 4.55, 29.32], [1.99, 5.41, 29.33], [2.01, 6.49, 28.29], [0.78, 3.62, 27.93]], "largest_force_eV_per_A": 0.068}, "notes_on_the_results": {"warnings": ["Alone, the slab of GeO₂ has states deep in its gap, as a face that isn't fully reconstructed does. Its bare levels, the dipole and the work may therefore be far from a real surface's, and so may the line-up where the crystals hardly bond.", "Alone, the slab of GeO₂ has rearranged, moving an atom of O by 2.0 Å. Its bare levels are that slab's, and the work is measured against it.", "The method joins the film to the table's slab again only where under 0.5 J/m² of work is left, so this joined cell is the search's own, and may not be the lowest. A lower one would have a higher work, and could have another line-up and dipole.", "The comparison with measurements had each search's own bare slabs and joined cell, so it doesn't test a work that is found this way."]}, "run_times": ["structure search with the learned potential PET-MAD and D3 (142 atoms): 376 s on 16 vCPUs (Intel Xeon).", "r²SCAN+rVV10 potentials and edges of a bulk crystal in our DFT code, 2 runs (2 to 9 atoms): 4 to 5 s each on 16 vCPUs (AMD EPYC).", "HSE06 band edges of a bulk crystal in our DFT code, 2 runs (2 to 9 atoms): 6 to 9 s each on 16 vCPUs (AMD EPYC).", "r²SCAN+rVV10 relaxation of a slab in our DFT code, 3 runs (54 to 142 atoms): 45 to 295 s each on 16 vCPUs (AMD EPYC).", "r²SCAN+rVV10 single point of a slab in our DFT code, 3 runs (54 to 142 atoms): 33 to 151 s each on 16 vCPUs (AMD EPYC, Intel Xeon).", "r²SCAN+rVV10 single point of the table's slab in our DFT code (54 atoms): 98 s on 16 vCPUs (Intel Xeon).", "HSE06 band edges of GeO₂, at listed points and over the zone, in our DFT code (9 atoms): 12 s on 16 vCPUs (Intel Xeon).", "HSE06 band edges of BN, at listed points and over the zone, in our DFT code (2 atoms): 7 s on 16 vCPUs (AMD EPYC)."]}